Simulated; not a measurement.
{"material": "Pd5AgP", "structure_type": "space group P4/mmm", "space_group": "P4/mmm (123)", "method": "Plane-wave PAW DFT, on a perfect, fully ordered crystal. r²SCAN, PBEsol and RPBE each relaxed it at 0 K within its space group, and searched its primitive cell for a lower electronic or magnetic state. Each keeps its own lattice. The main method is r²SCAN, whose lattice and moments any further method takes, with no such search. Spin–orbit coupling is left out unless it's named. The values are thermal means at 295 K over the interpolated bands' Fermi surface, of both spins. ρλ is the resistivity times the mean free path if every state has the same path, and at equal specularity and reflection a lower one usually means that walls and grain boundaries cost less. Its mean is that of the mean conductivity. The ballistic conductance is per area of the named plane. Sheets are counted in the double-zone scheme where the space group sticks bands together. A separate HSE06 run did search for a lower state, and the doubts give its result. These values have no lab check of their own.", "conventional_cell_by_method": {"r²SCAN": {"a_A": 3.9302, "c_A": 6.9246}, "PBEsol": {"a_A": 3.9016, "c_A": 6.8472}, "RPBE": {"a_A": 3.9978, "c_A": 7.0477}}, "primitive_cell_in_r²SCAN": {"vectors_A": [[3.9302, 0.0, 0.0], [0.0, 3.9302, 0.0], [0.0, 0.0, 6.9246]], "fractional_sites": [["Pd", 0.0, 0.0, 0.0], ["Pd", 0.0, 0.5, 0.2994], ["Pd", 0.5, 0.0, 0.2994], ["Pd", 0.0, 0.5, 0.7006], ["Pd", 0.5, 0.0, 0.7006], ["Ag", 0.5, 0.5, 0.0], ["P", 0.0, 0.0, 0.5]]}, "by_method": {"r²SCAN": {"rho_lambda_1e-16_ohm_m2": {"along a": 13.0, "along c": 13.0, "mean": 13.0}, "ballistic_conductance_1e15_S_m2": {"(001)": 0.579, "(100)": 0.557, "(110)": 0.594, "(101)": 0.573, "(111)": 0.585, "mean over all planes": 0.576}, "area_of_both_spins_per_A2": 23.5, "mean_speed_1e5_m_s": 6.59, "states_per_eV_and_atom": 0.374}, "PBEsol": {"rho_lambda_1e-16_ohm_m2": {"along a": 11.5, "along c": 13.1, "mean": 12.0}, "ballistic_conductance_1e15_S_m2": {"(001)": 0.597, "(100)": 0.63, "(110)": 0.66, "(101)": 0.632, "(111)": 0.642, "mean over all planes": 0.627}, "area_of_both_spins_per_A2": 25.5, "mean_speed_1e5_m_s": 6.17, "states_per_eV_and_atom": 0.432}, "RPBE": {"rho_lambda_1e-16_ohm_m2": {"along a": 13.2, "along c": 13.9, "mean": 13.4}, "ballistic_conductance_1e15_S_m2": {"(001)": 0.551, "(100)": 0.545, "(110)": 0.585, "(101)": 0.558, "(111)": 0.574, "mean over all planes": 0.56}, "area_of_both_spins_per_A2": 22.8, "mean_speed_1e5_m_s": 5.88, "states_per_eV_and_atom": 0.432}, "r²SCAN with spin–orbit coupling": {"rho_lambda_1e-16_ohm_m2": {"along a": 13.3, "along c": 13.1, "mean": 13.2}, "ballistic_conductance_1e15_S_m2": {"(001)": 0.571, "(100)": 0.546, "(110)": 0.581, "(101)": 0.564, "(111)": 0.574, "mean over all planes": 0.567}, "area_of_both_spins_per_A2": 23.1, "mean_speed_1e5_m_s": 6.41, "states_per_eV_and_atom": 0.379}, "LAK": {"rho_lambda_1e-16_ohm_m2": {"along a": 14.1, "along c": 12.6, "mean": 13.6}, "ballistic_conductance_1e15_S_m2": {"(001)": 0.577, "(100)": 0.519, "(110)": 0.557, "(101)": 0.545, "(111)": 0.555, "mean over all planes": 0.553}, "area_of_both_spins_per_A2": 22.5, "mean_speed_1e5_m_s": 6.8, "states_per_eV_and_atom": 0.341}, "TASK": {"rho_lambda_1e-16_ohm_m2": {"along a": 13.5, "along c": 12.8, "mean": 13.3}, "ballistic_conductance_1e15_S_m2": {"(001)": 0.577, "(100)": 0.539, "(110)": 0.576, "(101)": 0.56, "(111)": 0.57, "mean over all planes": 0.565}, "area_of_both_spins_per_A2": 23.0, "mean_speed_1e5_m_s": 7.12, "states_per_eV_and_atom": 0.336}, "HSE06": {"rho_lambda_1e-16_ohm_m2": {"along a": 14.0, "along c": 12.7, "mean": 13.5}, "ballistic_conductance_1e15_S_m2": {"(001)": 0.577, "(100)": 0.521, "(110)": 0.563, "(101)": 0.548, "(111)": 0.561, "mean over all planes": 0.555}, "area_of_both_spins_per_A2": 22.6, "mean_speed_1e5_m_s": 7.96, "states_per_eV_and_atom": 0.292}}, "mean_rho_lambda": {"range_across_methods_as_percent_of_their_mean": 12.0, "over_copper's_in_the_same_functional": {"r²SCAN": 1.98, "PBEsol": 1.83, "RPBE": 1.94, "r²SCAN with spin–orbit coupling": 2.01, "LAK": 2.06, "TASK": 2.02, "HSE06": 2.05}}, "sheets_in_r²SCAN_at_0_K_with_at_least_1_percent_of_the_area": [{"copies": 1, "form": "closed, around electrons", "percent_of_the_area": 32.0, "mean_speed_1e5_m_s": 5.26}, {"copies": 1, "form": "closed, around holes", "percent_of_the_area": 31.0, "mean_speed_1e5_m_s": 6.76}, {"copies": 2, "form": "closed, around electrons", "percent_of_the_area": 22.0, "mean_speed_1e5_m_s": 8.16}, {"copies": 1, "form": "closed, around holes", "percent_of_the_area": 4.9, "mean_speed_1e5_m_s": 6.1}, {"copies": 2, "form": "closed, around holes", "percent_of_the_area": 8.1, "mean_speed_1e5_m_s": 7.17}, {"copies": 1, "form": "closed, around electrons", "percent_of_the_area": 1.6, "mean_speed_1e5_m_s": 5.28}], "percent_of_the_projected_states_within_0.1_eV_of_the_Fermi_level_in_r²SCAN": {"Pd s": 13, "Pd p": 5, "Pd d": 55, "Ag s": 4, "Ag p": 1, "Ag d": 6, "P s": 3, "P p": 14}, "notes_on_the_results": {"doubts": ["In HSE06 the program warned of a possible lower state, with a gap or unpaired spins, though true metals can get that warning too. A search of the primitive cell found none."]}, "run_times": ["r²SCAN relaxation of the crystal, with a search for lower electronic states, in the DFT code (7 atoms): 68 s on 32 vCPUs (Intel Xeon).", "PBEsol relaxation of the crystal, with a search for lower electronic states, in the DFT code (7 atoms): 37 s on 32 vCPUs (AMD EPYC).", "RPBE relaxation of the crystal, with a search for lower electronic states, in the DFT code (7 atoms): 41 s on 32 vCPUs (AMD EPYC).", "r²SCAN Fermi surface, in the DFT code (7 atoms): 18 s on 16 vCPUs (AMD EPYC).", "PBEsol Fermi surface, in the DFT code (7 atoms): 18 s on 16 vCPUs (AMD EPYC).", "RPBE Fermi surface, in the DFT code (7 atoms): 13 s on 16 vCPUs (Intel Xeon).", "r²SCAN with spin–orbit coupling Fermi surface, in the DFT code (7 atoms): 48 s on 16 vCPUs (Intel Xeon 6975P-C).", "LAK Fermi surface, in the DFT code (7 atoms): 23 s on 16 vCPUs (Intel Xeon 6975P-C).", "TASK Fermi surface, in the DFT code (7 atoms): 29 s on 16 vCPUs (AMD EPYC 9755).", "HSE06 Fermi surface, in the DFT code (7 atoms): 27 s on 16 vCPUs (Intel Xeon).", "HSE06 Fermi surface after a search for lower electronic states, in the DFT code (7 atoms): 128 s on 16 vCPUs (AMD EPYC)."]}